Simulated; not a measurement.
{"material": "F-43m CdSe(111)A on P-42₁m BaSe₃(100)", "family": "junctions of semiconductors and insulators", "design": {"substrate": "BaSe3", "film": "CdSe F-43m", "fit": 1}, "method": "One abrupt interface between two stoichiometric slabs in vacuum, at 0 K, with the film strained to the substrate. Indices are on the axes of each space group's standard setting. Each crystal was relaxed beforehand in r²SCAN+rVV10 in VASP. The learned potential PET-MAD ranked its faces and endings, and with D3 chose the arrangement, and but for magnetic metals and some other magnets set the film's thinning and inner displacements and each slab's far face, which DFT holds as they are. r²SCAN+rVV10 in our DFT code (PAW, 480 eV, dipole correction) relaxed up to 6 Å on each side of the interface, and the same atoms of each slab alone, for up to three pairs of endings. The values are those of the pair with the highest work of separation less the cost of its two cuts, which is the potential's less what the bare slabs gain in DFT. Band edges are those of the unstrained bulk crystals in HSE06, plus any spin–orbit shift from r²SCAN in VASP, lined up by the atoms' potentials in each slab's middle, and followed to the interface along any field there.", "check_against_measurements": {"summary": "The valence offsets were compared with published measurements on 103 pairs, whatever face was measured, and the conduction offsets on 40, many of them derived from measured gaps. They were 0.91 and 0.93 eV off (root mean square). Half of the valence offsets were within 0.38 eV, but 19 missed by over 1 eV, and the worst by 3.9 eV. Sorted afterwards, those with a face that is said to be made neutral by a partly filled plane, or with a warning of a field, did no better than predicting no change, and those with a gap of over 6 eV were about 1.2 eV off. The work and the dipole are unchecked. About a fifth of the library was added after this comparison: most of its magnets, ordered alloys and semimetals, every crystal of over 24 atoms, and those with Pr, Nd or a noble gas.", "properties": {"valence offset": {"bar": "missed, with a mean error in a change of 0.92 eV, against a bar of 0.35 and 1.76 for predicting no change", "least_change_taken_as_resolved": "0.95 eV"}, "conduction offset": {"bar": "missed, with a mean error in a change of 0.70 eV, against a bar of 0.35 and 1.42 for predicting no change", "least_change_taken_as_resolved": "0.95 eV"}}}, "known_limit": "Our DFT code often warns that a k-mesh, which is shifted off Γ, lacks the crystal's symmetry. For 107 bulk crystals with that warning, the HSE06 gaps were within 0.1 eV of VASP's. Its effect on the slabs is untested.", "warnings": ["Nothing tests how far the two crystals would react in time, or whether this interface could be grown. Other faces, endings or oxygen contents can give very different values."], "caution": "Some of these results are doubtful; see the notes after them.", "substrate": {"formula": "BaSe3", "space_group": "P-42_1m", "lattice_lengths_A": [7.308, 7.308, 4.229], "face": "(100)", "cells_in_the_ending": 1, "outer_planes_before_relaxing": "Se, BaSe at 1.4 Å, Se at 2.8 Å", "on_the_relaxed_bare_face": "each element's outermost atom lies at a depth of 0.0 Å for Se and 1.7 Å for Ba", "hse06_gap_eV": 1.86, "r2scan_rvv10_gap_without_spin_orbit_coupling_eV": 1.33, "spin_orbit_coupling_included": true, "bare_ionisation_energy_eV": 6.0, "bare_electron_affinity_eV": 4.14}, "film": {"formula": "CdSe", "space_group": "F-43m", "lattice_lengths_A": [6.111, 6.111, 6.111], "face": "(111)A", "cells_in_the_ending": 4, "outer_planes_before_relaxing": "Se, Cd₄ at 2.6 Å", "on_the_relaxed_bare_face": "each element's outermost atom lies at a depth of 0.0 Å for Se and 1.6 Å for Cd", "note": "The lattice lengths are the unstrained crystal's, and the bare levels the strained film's.", "hse06_gap_eV": 1.39, "r2scan_rvv10_gap_without_spin_orbit_coupling_eV": 1.01, "spin_orbit_coupling_included": true, "bare_ionisation_energy_eV": 6.09, "bare_electron_affinity_eV": 4.7}, "fit": "4 cells of CdSe(111)A on 2 of BaSe₃(100), with [1-10] along [01-1], in 61.8 Å² and 112 atoms; the film is strained by −2.1% and −2.4% in the plane and +2.1% along its normal", "values": {"valence_offset_eV": -0.09, "conduction_offset_eV": -0.55, "work_of_separation_J_per_m2": 0.79, "shortest_distance_across_A": 2.47, "interface_dipole_eV": 0.0, "alignment": "between types I and II, as the two valence edges are nearly level"}, "standard_errors": {}, "definitions": {"valence_offset_eV": "The film's valence edge less the substrate's.", "conduction_offset_eV": "The film's conduction edge less the substrate's.", "work_of_separation_J_per_m2": "The energy to part the interface into two relaxed slabs, with the film still strained.", "shortest_distance_across_A": "The shortest distance between an atom of the substrate and one of the film.", "interface_dipole_eV": "How far joining raises the film's levels against the substrate's, from where a common vacuum level puts them."}, "search": ["the learned potential PET-MAD, with D3's dispersion, relaxed 32 placings of 2 pairs of endings, and has a work of separation of 0.80 J/m² for this one", "BaSe₃ ends, before relaxing and in one cell of its face, in Se, BaSe at 1.4 Å, Se at 2.8 Å", "CdSe(111)A is made neutral by a partly filled outer plane, and ends, before relaxing and in 4 cells of its face, in Se, Cd₄ at 2.6 Å"], "other_endings": ["in the same DFT with CdSe ending in Cd₃, Se₄ at 0.9 Å, which ranks 0.24 J/m² behind: valence offset +0.72 eV, conduction offset +0.25 eV, dipole +0.18 eV and work of separation 0.43 J/m², with a bare ionisation energy of 5.46 eV for CdSe and Cd–Se nearest across (its joined cell's furthest atom, of Cd, moved 0.99 Å; less sure, for a field in a slab)"], "bonding": "shortest distance across 2.47 Å (Se–Se, the film's atom first); contacts within 1.17 times their covalent radii and 0.7 Å of both atoms' shortest: Se–Se 1.6 per nm² at 2.47 Å, Cd–Se 3.2 per nm² at 2.61–2.62 Å", "structure": {"cell_A": [[4.229, 7.308, 0.0], [-4.229, 7.308, 0.0], [0.0, 0.0, 64.0]], "symbols": "Se Ba Se Se Se Ba Se Se Se Ba Se Se Se Ba Se Se Se Ba Se Se Se Ba Se Se Se Ba Se Se Se Ba Se Se Se Ba Se Se Se Ba Se Se Se Ba Se Se Se Ba Se Se Se Ba Se Se Se Ba Se Se Se Se Se Cd Cd Cd Cd Se Se Se Se Cd Cd Cd Cd Se Se Se Se Cd Cd Cd Cd Se Se Se Se Cd Cd Cd Cd Se Se Se Se Cd Cd Cd Cd Se Se Se Se Cd Cd Cd Cd Se Se Se Se Cd Cd Cd Cd Se", "substrate_atoms": 56, "positions_from_the_learned_potential_A": [[-2.12, 9.31, 6.95], [0.02, 0.09, 8.65], [0.78, 3.45, 8.25], [2.08, 4.96, 9.65], [-2.06, 8.77, 10.73], [0.02, 3.71, 12.05], [-0.73, 7.35, 12.13], [2.17, 5.91, 13.47], [-2.17, 9.56, 14.33], [0.0, 0.0, 15.73], [0.72, 3.65, 15.73], [2.06, 5.05, 17.13], [-2.06, 8.7, 17.98], [0.0, 3.65, 19.38], [-0.72, 7.31, 19.38], [2.17, 5.91, 20.78], [-2.17, 9.56, 21.64], [0.0, 0.0, 23.04], [0.72, 3.65, 23.04], [2.06, 5.05, 24.43], [-2.06, 8.7, 25.29], [-0.01, 3.63, 26.65], [-0.71, 7.23, 26.6], [2.17, 5.78, 28.08], [-2.22, 9.69, 29.08], [-4.18, 7.28, 30.12], [-2.31, 9.61, 31.47], [2.06, 5.41, 31.86], [2.11, 9.31, 6.95], [0.02, 7.4, 8.65], [0.78, 10.76, 8.25], [-2.15, 4.96, 9.65], [2.17, 8.77, 10.73], [0.02, 11.02, 12.05], [3.5, 7.35, 12.13], [-2.06, 5.91, 13.47], [2.06, 9.56, 14.33], [0.0, 7.31, 15.73], [0.72, 10.96, 15.73], [-2.17, 5.05, 17.13], [2.17, 8.7, 17.98], [-0.0, 10.96, 19.38], [3.5, 7.31, 19.38], [-2.06, 5.91, 20.78], [2.06, 9.56, 21.64], [0.0, 7.31, 23.04], [0.72, 10.96, 23.04], [-2.17, 5.05, 24.43], [2.17, 8.7, 25.29], [0.02, 10.92, 26.69], [3.45, 7.26, 26.68], [-2.02, 5.84, 28.02], [2.12, 9.69, 28.95], [-0.05, 7.5, 30.04], [0.87, 11.09, 30.42], [-1.91, 5.19, 31.67], [-2.22, 9.66, 57.05], [-0.16, 13.22, 57.05], [-0.05, 5.9, 57.05], [-0.5, 8.15, 55.9], [-2.22, 5.18, 55.9], [2.01, 4.73, 55.91], [0.29, 0.85, 55.9], [-0.09, 8.39, 53.31], [-2.22, 4.7, 53.31], [2.01, 4.72, 53.26], [-0.11, 1.07, 53.31], [2.01, 7.15, 52.33], [-0.09, 3.51, 52.33], [-0.12, 10.82, 52.33], [-2.21, 7.16, 52.33], [2.02, 7.15, 49.7], [-0.1, 3.5, 49.7], [-0.1, 10.81, 49.7], [-2.21, 7.15, 49.7], [-0.1, 13.25, 48.73], [-2.21, 9.59, 48.73], [2.02, 9.59, 48.73], [-0.1, 5.94, 48.73], [-0.1, 13.24, 46.09], [-2.21, 9.59, 46.09], [2.02, 9.59, 46.09], [-0.1, 5.94, 46.09], [-2.21, 4.72, 45.13], [-0.1, 8.38, 45.13], [-0.1, 1.07, 45.13], [2.02, 4.72, 45.13], [-2.21, 4.72, 42.49], [-0.1, 8.37, 42.49], [-0.1, 1.07, 42.49], [2.02, 4.72, 42.49], [-0.1, 3.5, 41.53], [2.02, 7.16, 41.53], [-2.21, 7.16, 41.53], [-0.1, 10.81, 41.53], [-0.1, 3.5, 38.89], [2.02, 7.15, 38.89], [-2.21, 7.15, 38.89], [-0.1, 10.81, 38.89], [-2.21, 9.59, 37.84], [-0.09, 13.25, 37.96], [-0.11, 5.94, 37.94], [2.02, 9.6, 38.0], [-2.18, 9.45, 35.12], [-0.17, 13.25, 35.35], [-0.13, 5.91, 35.32], [2.03, 9.82, 35.4], [0.14, 8.33, 34.39], [-2.3, 4.86, 34.23], [1.98, 4.64, 34.36], [-0.26, 1.06, 34.37], [2.07, 7.8, 32.45]], "relaxed_positions_A": [[-2.12, 9.31, 6.95], [0.02, 0.09, 8.65], [0.78, 3.45, 8.25], [2.08, 4.96, 9.65], [-2.06, 8.77, 10.73], [0.02, 3.71, 12.05], [-0.73, 7.35, 12.13], [2.17, 5.91, 13.47], [-2.17, 9.56, 14.33], [0.0, 0.0, 15.73], [0.72, 3.65, 15.73], [2.06, 5.05, 17.13], [-2.06, 8.7, 17.98], [0.0, 3.65, 19.38], [-0.72, 7.31, 19.38], [2.17, 5.91, 20.78], [-2.17, 9.56, 21.64], [0.0, 0.0, 23.04], [0.72, 3.65, 23.04], [2.06, 5.05, 24.43], [-2.06, 8.7, 25.29], [-0.01, 3.63, 26.65], [-0.69, 7.25, 26.6], [2.17, 5.82, 28.06], [-2.22, 9.68, 29.05], [-4.18, 7.29, 30.12], [-2.33, 9.65, 31.44], [2.05, 5.42, 31.86], [2.11, 9.31, 6.95], [0.02, 7.4, 8.65], [0.78, 10.76, 8.25], [-2.15, 4.96, 9.65], [2.17, 8.77, 10.73], [0.02, 11.02, 12.05], [3.5, 7.35, 12.13], [-2.06, 5.91, 13.47], [2.06, 9.56, 14.33], [0.0, 7.31, 15.73], [0.72, 10.96, 15.73], [-2.17, 5.05, 17.13], [2.17, 8.7, 17.98], [0.0, 10.96, 19.38], [3.5, 7.31, 19.38], [-2.06, 5.91, 20.78], [2.06, 9.56, 21.64], [0.0, 7.31, 23.04], [0.72, 10.96, 23.04], [-2.17, 5.05, 24.43], [2.17, 8.7, 25.29], [0.02, 10.93, 26.69], [3.47, 7.27, 26.67], [-2.01, 5.86, 28.0], [2.11, 9.72, 28.97], [-0.05, 7.53, 30.04], [0.84, 11.11, 30.42], [-1.9, 5.17, 31.66], [-2.22, 9.67, 57.06], [-0.16, 13.23, 57.06], [-0.05, 5.91, 57.06], [-0.5, 8.16, 55.91], [-2.22, 5.18, 55.9], [2.01, 4.74, 55.92], [0.29, 0.85, 55.91], [-0.09, 8.39, 53.32], [-2.22, 4.71, 53.31], [2.01, 4.73, 53.27], [-0.12, 1.08, 53.32], [2.01, 7.16, 52.34], [-0.09, 3.52, 52.34], [-0.12, 10.83, 52.34], [-2.21, 7.17, 52.34], [2.02, 7.16, 49.7], [-0.1, 3.51, 49.7], [-0.1, 10.82, 49.7], [-2.21, 7.16, 49.7], [-0.1, 13.26, 48.74], [-2.21, 9.6, 48.74], [2.02, 9.6, 48.74], [-0.1, 5.95, 48.74], [-0.1, 13.25, 46.1], [-2.21, 9.6, 46.1], [2.02, 9.6, 46.1], [-0.1, 5.95, 46.1], [-2.21, 4.73, 45.14], [-0.1, 8.38, 45.14], [-0.1, 1.08, 45.14], [2.02, 4.73, 45.14], [-2.21, 4.73, 42.5], [-0.1, 8.38, 42.5], [-0.1, 1.07, 42.5], [2.02, 4.73, 42.5], [-0.1, 3.51, 41.54], [2.02, 7.17, 41.54], [-2.21, 7.17, 41.54], [-0.1, 10.82, 41.54], [-0.1, 3.51, 38.9], [2.02, 7.16, 38.9], [-2.21, 7.16, 38.9], [-0.1, 10.82, 38.9], [-2.21, 9.59, 37.84], [-0.09, 13.25, 37.96], [-0.11, 5.95, 37.95], [2.01, 9.61, 38.02], [-2.18, 9.45, 35.12], [-0.16, 13.24, 35.35], [-0.12, 5.91, 35.33], [2.03, 9.83, 35.42], [0.14, 8.33, 34.4], [-2.29, 4.86, 34.24], [1.98, 4.65, 34.35], [-0.27, 1.06, 34.38], [2.07, 7.83, 32.43]], "largest_force_eV_per_A": 0.025}, "notes_on_the_results": {"warnings": ["The slab of CdSe carries a field, by which its levels are put 0.19 eV lower at the interface than in its middle. The values are less sure for that.", "CdSe's bare levels, and so the dipole, are those of its partly filled plane, and may be far from a real surface's. So may the line-up, where the crystals hardly bond.", "The joined cell has rearranged, moving an atom of Se in BaSe₃ by 2.1 Å and an atom of Se in CdSe by 2.3 Å, and another search could end elsewhere.", "The crystals have begun to react or mix, and the values include that. These atoms have lost at least half of their shortest bonds to their own crystal, and are bonded to the other: 1 Se of BaSe₃ (from Se to Se).", "Alone, the slab of CdSe has rearranged, moving an atom of Se by 2.6 Å. Its bare levels are that slab's, and the work is measured against it."]}, "run_times": ["structure search with the learned potential PET-MAD and D3 (112 atoms): 215 s on 16 vCPUs (AMD EPYC).", "r²SCAN+rVV10 potentials and edges of a bulk crystal in our DFT code, 2 runs (2 to 8 atoms): 6 s each on 16 vCPUs (AMD EPYC, Intel Xeon).", "HSE06 band edges of a bulk crystal in our DFT code, 2 runs (2 to 8 atoms): 11 to 23 s each on 16 vCPUs (AMD EPYC, Intel Xeon).", "r²SCAN+rVV10 relaxation of a slab in our DFT code, 5 runs (56 to 112 atoms): 27 to 237 s each on 16 vCPUs (AMD EPYC).", "r²SCAN+rVV10 single point of a slab in our DFT code, 5 runs (56 to 112 atoms): 95 to 348 s each on 16 vCPUs (AMD EPYC)."]}